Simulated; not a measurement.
{"formula": "La3PtIn11", "space_group": "P4/mmm", "property": "plasma frequency and Fermi velocity", "method": {"name": "r²SCAN", "program": "The DFT code and BoltzTraP2 26.3.1", "known_error": "In our tests on 28 metals, its plasma frequencies missed the measured ones by 13% in the median and were mostly too high, most of all in the magnets Fe and FeSn, at 1.7 and 2.6 times the measured."}, "notes": ["BoltzTraP2 interpolated the bands from 2400 irreducible k-points. The sums over the Fermi surface are at 300 K, without spin–orbit coupling. The plasma frequency is Drude's, unscreened. All electrons are taken to have one mean free path λ, which isn't calculated. Correlations that make electrons heavier are left out."], "values": {"plasma_frequency_eV": 4.32, "rms_fermi_velocity_1e5_m_per_s": 6.57, "resistivity_times_mean_free_path_1e-16_ohm_m2": 18.8, "lowest_plasma_frequency_eV": 2.87, "highest_plasma_frequency_eV": 4.89, "resistivity_times_mean_free_path_along_best_axis_1e-16_ohm_m2": 15.1, "resistivity_times_mean_free_path_along_worst_axis_1e-16_ohm_m2": 36.6}, "structure": {"cell": {"a": 4.766, "c": 17.108}, "sites": [["La", "1a", 0, 0, 0], ["La", "2g", 0, 0, 0.2782], ["Pt", "1b", 0, 0, 0.5], ["In", "1c", 0.5, 0.5, 0], ["In", "2h", 0.5, 0.5, 0.2798], ["In", "4i", 0, 0.5, 0.1382], ["In", "4i", 0, 0.5, 0.4126]], "relaxed_in": "r²SCAN", "starting_structure": "a guess, made by putting other elements into another crystal's structure, and relaxing or resizing it with learned potentials"}, "ground_state": {"method": "r²SCAN", "program": "dft", "energy_above_hull_meV_per_atom": 2, "magnetic_order": "none"}, "notes_on_the_results": {"notes": ["The plasma frequency is 4.89 eV in the ab plane and 2.87 along c, with a root mean square of 4.32. On their own k-mesh, these sums have 0.43 states per eV and atom at the Fermi level.", "The resistivity times λ is 15.1 × 10⁻¹⁶ Ω m² in the ab plane and 36.6 along c, with a harmonic mean of 18.8."]}, "run_times": {"this_property": ["r²SCAN single point with band energies, 12 runs (15 atoms, 128 k-points): from 12 s (bands at 30 k-points) to 1.8 min (bands at 1,200 k-points) on 16 vCPUs, summing to 9.8 min.", "BoltzTraP2, band interpolation and Boltzmann transport, 6 runs (15 atoms, 7 bands): from 4 s (30 irreducible k-points) to 50 s (2,400 irreducible k-points) on 4 vCPUs (AMD EPYC), summing to 81 s.", "Together these used 2.7 vCPU-hours."]}}